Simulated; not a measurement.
{"material": "C2/m As₂Te₃(001) on Fm-3m ZrO₂(111)", "family": "junctions of semiconductors and insulators", "design": {"substrate": "ZrO2 Fm-3m", "film": "As2Te3", "fit": 1}, "method": "One abrupt interface between two stoichiometric slabs in vacuum, at 0 K, with the film strained to the substrate. Indices are on the axes of each space group's standard setting. Each crystal was relaxed beforehand in r²SCAN+rVV10 in VASP. The learned potential PET-MAD ranked its faces and endings, and with D3 chose the arrangement, and but for magnetic metals and some other magnets set the film's thinning and inner displacements and each slab's far face, which DFT holds as they are. r²SCAN+rVV10 in our DFT code (PAW, 480 eV, dipole correction) relaxed up to 6 Å on each side of the interface, and the same atoms of each slab alone, for up to three pairs of endings. The values are those of the pair with the highest work of separation less the cost of its two cuts, which is the potential's less what the bare slabs gain in DFT. Band edges are those of the unstrained bulk crystals in HSE06, plus any spin–orbit shift from r²SCAN in VASP, lined up by the atoms' potentials in each slab's middle, and followed to the interface along any field there.", "check_against_measurements": {"summary": "The valence offsets were compared with published measurements on 103 pairs, whatever face was measured, and the conduction offsets on 40, many of them derived from measured gaps. They were 0.91 and 0.93 eV off (root mean square). Half of the valence offsets were within 0.38 eV, but 19 missed by over 1 eV, and the worst by 3.9 eV. Sorted afterwards, those with a face that is said to be made neutral by a partly filled plane, or with a warning of a field, did no better than predicting no change, and those with a gap of over 6 eV were about 1.2 eV off. The work and the dipole are unchecked. About a fifth of the library was added after this comparison: most of its magnets, ordered alloys and semimetals, every crystal of over 24 atoms, and those with Pr, Nd or a noble gas.", "properties": {"valence offset": {"bar": "missed, with a mean error in a change of 0.92 eV, against a bar of 0.35 and 1.76 for predicting no change", "least_change_taken_as_resolved": "0.95 eV"}, "conduction offset": {"bar": "missed, with a mean error in a change of 0.70 eV, against a bar of 0.35 and 1.42 for predicting no change", "least_change_taken_as_resolved": "0.95 eV"}}}, "known_limit": "Our DFT code often warns that a k-mesh, which is shifted off Γ, lacks the crystal's symmetry. For 107 bulk crystals with that warning, the HSE06 gaps were within 0.1 eV of VASP's. Its effect on the slabs is untested.", "warnings": ["Spin–orbit coupling may close or invert As₂Te₃'s gap, which these edges don't allow for, so they may be out by a few tenths of an eV.", "Nothing tests how far the two crystals would react in time, or whether this interface could be grown. Other faces, endings or oxygen contents can give very different values."], "substrate": {"formula": "ZrO2", "space_group": "Fm-3m", "lattice_lengths_A": [5.081, 5.081, 5.081], "face": "(111)", "cells_in_the_ending": 1, "outer_planes_before_relaxing": "O, Zr at 0.7 Å, O at 1.5 Å, O at 2.9 Å", "on_the_relaxed_bare_face": "each element's outermost atom lies at a depth of 0.0 Å for O and 0.8 Å for Zr", "hse06_gap_eV": 5.0, "r2scan_rvv10_gap_without_spin_orbit_coupling_eV": 3.89, "spin_orbit_coupling_included": true, "bare_ionisation_energy_eV": 7.88, "bare_electron_affinity_eV": 2.89}, "film": {"formula": "As2Te3", "space_group": "C2/m", "lattice_lengths_A": [14.653, 4.022, 10.022], "face": "(001)", "cells_in_the_ending": 1, "outer_planes_before_relaxing": "As, Te at 1.0 Å, Te at 1.5 Å, As at 3.0 Å", "on_the_relaxed_bare_face": "each element's outermost atom lies at a depth of 0.0 Å for As and 0.8 Å for Te", "note": "The lattice lengths are the unstrained crystal's, and the bare levels the strained film's.", "hse06_gap_eV": 0.67, "r2scan_rvv10_gap_without_spin_orbit_coupling_eV": 0.57, "spin_orbit_coupling_included": true, "bare_ionisation_energy_eV": 4.95, "bare_electron_affinity_eV": 4.29}, "fit": "3 cells of As₂Te₃(001) on 8 of ZrO₂(111), with [1-30] along [2-31], in 89.4 Å² and 258 atoms; the film is strained by +3.1% and −1.9% in the plane and −1.6% along its normal", "values": {"valence_offset_eV": 3.14, "conduction_offset_eV": -1.19, "work_of_separation_J_per_m2": 0.35, "shortest_distance_across_A": 1.83, "interface_dipole_eV": 0.21, "alignment": "straddling (type I), with the lower conduction edge in As₂Te₃ and the higher valence edge in As₂Te₃"}, "standard_errors": {}, "definitions": {"valence_offset_eV": "The film's valence edge less the substrate's.", "conduction_offset_eV": "The film's conduction edge less the substrate's.", "work_of_separation_J_per_m2": "The energy to part the interface into two relaxed slabs, with the film still strained.", "shortest_distance_across_A": "The shortest distance between an atom of the substrate and one of the film.", "interface_dipole_eV": "How far joining raises the film's levels against the substrate's, from where a common vacuum level puts them."}, "search": ["the learned potential PET-MAD, with D3's dispersion, relaxed 32 placings, and has a work of separation of 0.47 J/m² for this one", "ZrO₂ ends, before relaxing and in one cell of its face, in O, Zr at 0.7 Å, O at 1.5 Å, O at 2.9 Å", "As₂Te₃ ends, before relaxing and in one cell of its face, in As, Te at 1.0 Å, Te at 1.5 Å, As at 3.0 Å"], "other_endings": [], "bonding": "shortest distance across 1.83 Å (As–O, the film's atom first); contacts within 1.17 times their covalent radii and 0.7 Å of both atoms' shortest: As–O 1.1 per nm² at 1.83 Å, Te–Zr 1.1 per nm² at 3.06 Å, As–Zr 2.2 per nm² at 3.15–3.36 Å", "structure": {"cell_A": [[-1.796, 9.334, 0.0], [-8.982, -3.111, 0.0], [0.0, 0.0, 64.0]], "symbols": "O Zr O O Zr O O Zr O O Zr O O Zr O O Zr O O Zr O O Zr O O Zr O O Zr O O Zr O O Zr O O Zr O O Zr O O Zr O O Zr O O Zr O O Zr O O Zr O O Zr O O Zr O O Zr O O Zr O O Zr O O Zr O O Zr O O Zr O O Zr O O Zr O O Zr O O Zr O O Zr O O Zr O O Zr O O Zr O O Zr O O Zr O O Zr O O Zr O O Zr O O Zr O O Zr O O Zr O O Zr O O Zr O O Zr O O Zr O O Zr O O Zr O O Zr O O Zr O O Zr O O Zr O O Zr O O Zr O O Zr O As Te Te As Te Te As Te Te As As Te Te As Te Te As Te Te As As Te Te As Te Te As Te Te As As Te Te As Te Te As Te Te As As Te Te As Te Te As Te Te As As Te Te As Te Te As Te Te As As Te Te As Te Te As Te Te As As Te Te As Te Te As Te Te As As Te Te As Te Te As Te Te As", "substrate_atoms": 168, "positions_from_the_learned_potential_A": [[-7.18, 2.07, 7.29], [-7.19, -0.01, 8.09], [-5.39, 1.04, 8.83], [-7.18, -0.0, 10.24], [-5.39, 1.03, 10.98], [-7.18, 2.07, 11.71], [-5.39, 1.04, 13.18], [-7.19, 2.07, 13.91], [-7.19, 0.0, 14.65], [-7.19, 2.07, 16.11], [-7.19, 0.0, 16.85], [-5.39, 1.04, 17.58], [-7.19, 0.0, 19.05], [-5.39, 1.04, 19.78], [-7.19, 2.07, 20.51], [-5.4, 1.09, 22.01], [-7.18, 2.08, 22.69], [-7.14, -0.02, 23.49], [-7.21, 2.09, 24.84], [-7.2, 0.0, 25.62], [-5.4, 1.11, 26.32], [-8.98, 5.19, 7.29], [-8.98, 3.1, 8.09], [-7.18, 4.15, 8.83], [-8.98, 3.11, 10.24], [-7.19, 4.15, 10.98], [-8.98, 5.18, 11.71], [-7.19, 4.15, 13.18], [-8.98, 5.19, 13.91], [-8.98, 3.11, 14.65], [-8.98, 5.19, 16.11], [-8.98, 3.11, 16.85], [-7.19, 4.15, 17.58], [-8.98, 3.11, 19.05], [-7.19, 4.15, 19.78], [-8.98, 5.19, 20.51], [-7.17, 4.13, 22.01], [-9.0, 5.16, 22.68], [-9.02, 3.1, 23.44], [-8.95, 5.12, 24.88], [-8.9, 3.09, 25.59], [-7.11, 4.15, 26.4], [-3.59, 2.07, 7.29], [-3.59, -0.01, 8.09], [-1.79, 1.04, 8.83], [-3.59, -0.0, 10.24], [-1.8, 1.03, 10.98], [-3.59, 2.07, 11.71], [-1.8, 1.04, 13.18], [-3.59, 2.07, 13.91], [-3.59, 0.0, 14.65], [-3.59, 2.07, 16.11], [-3.59, 0.0, 16.85], [-1.8, 1.04, 17.58], [-3.59, 0.0, 19.05], [-1.8, 1.04, 19.78], [-3.59, 2.07, 20.51], [-1.78, 1.03, 22.02], [-3.59, 2.1, 22.68], [-3.62, 0.04, 23.43], [-3.53, 2.07, 24.88], [-3.62, 0.09, 25.56], [-1.75, 1.03, 26.39], [-5.39, 5.19, 7.29], [-5.39, 3.1, 8.09], [-3.59, 4.15, 8.83], [-5.39, 3.11, 10.24], [-3.6, 4.15, 10.98], [-5.39, 5.18, 11.71], [-3.59, 4.15, 13.18], [-5.39, 5.19, 13.91], [-5.39, 3.11, 14.65], [-5.39, 5.19, 16.11], [-5.39, 3.11, 16.85], [-3.59, 4.15, 17.58], [-5.39, 3.11, 19.05], [-3.59, 4.15, 19.78], [-5.39, 5.19, 20.51], [-3.61, 4.15, 21.97], [-5.39, 5.2, 22.71], [-5.35, 3.2, 23.55], [-5.39, 5.44, 24.94], [-5.38, 3.16, 25.64], [-3.64, 4.15, 26.36], [-5.39, -1.04, 7.29], [-7.19, 6.21, 8.09], [-5.39, 7.26, 8.83], [-7.18, 6.22, 10.24], [-5.39, 7.26, 10.98], [-5.39, -1.04, 11.71], [-5.39, 7.26, 13.18], [-5.39, -1.04, 13.91], [-7.19, 6.22, 14.65], [-5.39, -1.04, 16.11], [-7.19, 6.22, 16.85], [-5.39, 7.26, 17.58], [-7.19, 6.22, 19.05], [-5.39, 7.26, 19.78], [-5.39, -1.04, 20.51], [-5.37, 7.25, 22.03], [-5.4, -1.03, 22.71], [-7.24, 6.22, 23.42], [-5.32, -1.09, 24.9], [-7.3, 6.2, 25.55], [-5.7, 7.52, 26.83], [-8.98, -1.04, 7.29], [-1.8, 9.33, 8.09], [-7.18, -2.08, 8.83], [-10.78, 6.22, 10.24], [-7.19, -2.08, 10.98], [-8.98, -1.04, 11.71], [-7.19, -2.07, 13.18], [-8.98, -1.04, 13.91], [-0.0, 0.0, 14.65], [-8.98, -1.04, 16.11], [-0.0, 0.0, 16.85], [-7.19, -2.07, 17.58], [-0.0, 0.0, 19.05], [-7.19, -2.07, 19.78], [-8.98, -1.04, 20.51], [-7.23, -2.08, 22.0], [-8.98, -1.04, 22.69], [-1.84, 9.27, 23.54], [-9.0, -1.01, 24.84], [-1.85, 9.3, 25.63], [-7.27, -2.13, 26.33], [-1.79, 5.19, 7.29], [-1.8, 3.1, 8.09], [-8.98, 1.04, 8.83], [-1.8, 3.11, 10.24], [-8.99, 1.03, 10.98], [-1.8, 5.18, 11.71], [-8.98, 1.04, 13.18], [-1.8, 5.19, 13.91], [-1.8, 3.11, 14.65], [-1.8, 5.19, 16.11], [-1.8, 3.11, 16.85], [-8.98, 1.04, 17.58], [-1.8, 3.11, 19.05], [-8.98, 1.04, 19.78], [-1.8, 5.19, 20.51], [-8.94, 1.01, 22.0], [-1.78, 5.18, 22.65], [-1.81, 3.15, 23.44], [-1.73, 5.15, 24.93], [-1.74, 3.06, 25.57], [-8.89, 1.0, 26.42], [-3.59, 8.3, 7.29], [-3.59, 6.21, 8.09], [-1.79, 7.26, 8.83], [-3.59, 6.22, 10.24], [-1.8, 7.26, 10.98], [-3.59, 8.3, 11.71], [-1.8, 7.26, 13.18], [-3.59, 8.3, 13.91], [-3.59, 6.22, 14.65], [-3.59, 8.3, 16.11], [-3.59, 6.22, 16.85], [-1.8, 7.26, 17.58], [-3.59, 6.22, 19.05], [-1.8, 7.26, 19.78], [-3.59, 8.3, 20.51], [-1.8, 7.28, 21.97], [-3.61, 8.29, 22.71], [-3.5, 6.17, 23.44], [-3.79, 8.18, 24.93], [-3.42, 6.13, 25.54], [-1.84, 7.29, 26.38], [-7.09, -1.09, 56.71], [-6.54, 4.03, 55.91], [-8.38, 0.82, 55.28], [-4.35, 3.64, 53.97], [-5.61, 1.47, 52.87], [-5.67, 5.5, 52.24], [-6.92, 3.32, 51.15], [-8.28, 1.03, 49.69], [-4.71, 3.03, 49.26], [-5.93, 0.93, 48.24], [-5.77, 5.3, 47.0], [-7.0, 3.2, 46.0], [-8.82, 0.02, 45.55], [-4.78, 2.9, 44.1], [-6.05, 0.73, 43.01], [-6.06, 4.81, 42.42], [-7.32, 2.63, 41.31], [-8.68, 0.34, 39.86], [-5.11, 2.34, 39.43], [-6.33, 0.24, 38.41], [-6.17, 4.61, 37.17], [-7.4, 2.51, 36.17], [-3.83, 4.51, 35.72], [-5.18, 2.22, 34.27], [-6.43, 0.05, 33.21], [-6.53, 4.13, 32.57], [-7.77, 1.96, 31.48], [-9.03, -0.48, 30.15], [-5.51, 1.74, 29.65], [-6.81, -0.31, 28.72], [-5.29, 6.17, 56.71], [-2.94, 1.96, 55.91], [-4.79, -1.25, 55.28], [-0.75, 1.56, 53.97], [-2.02, -0.61, 52.87], [-2.08, 3.43, 52.24], [-3.33, 1.25, 51.15], [-4.69, -1.04, 49.69], [-1.12, 0.96, 49.26], [-4.14, 8.19, 48.24], [-2.18, 3.22, 47.0], [-3.41, 1.12, 46.0], [-7.02, 7.28, 45.55], [-1.19, 0.83, 44.1], [-4.25, 7.99, 43.01], [-2.47, 2.74, 42.42], [-3.73, 0.56, 41.31], [-5.09, -1.73, 39.86], [-1.52, 0.27, 39.43], [-4.53, 7.5, 38.41], [-2.58, 2.53, 37.17], [-3.81, 0.44, 36.17], [-9.21, -0.67, 35.72], [-1.59, 0.14, 34.27], [-4.64, 7.29, 33.19], [-2.83, 1.96, 32.58], [-4.14, -0.12, 31.43], [-7.46, 6.91, 29.84], [-2.01, -0.5, 29.47], [-5.15, 6.84, 28.42], [-1.7, 4.09, 56.71], [-10.13, 6.11, 55.91], [-2.99, 6.01, 55.28], [-7.94, 5.71, 53.97], [-9.2, 3.54, 52.87], [-7.47, -1.75, 52.24], [-10.52, 5.4, 51.15], [-2.89, 6.22, 49.69], [-8.31, 5.11, 49.26], [-9.53, 3.01, 48.24], [-7.57, -1.96, 47.0], [-10.59, 5.27, 46.0], [-3.43, 5.2, 45.55], [-8.38, 4.98, 44.1], [-9.64, 2.81, 43.01], [-7.86, -2.45, 42.42], [-1.93, 7.82, 41.31], [-3.29, 5.53, 39.86], [-8.7, 4.42, 39.43], [-9.92, 2.32, 38.41], [-7.97, -2.65, 37.17], [-2.01, 7.7, 36.17], [-7.42, 6.59, 35.72], [-8.77, 4.29, 34.27], [-1.06, 5.24, 33.22], [-10.08, 6.17, 32.6], [-2.46, 7.04, 31.42], [-3.63, 4.64, 30.41], [-9.2, 3.5, 29.44], [-1.57, 4.45, 28.83]], "relaxed_positions_A": [[-7.18, 2.07, 7.29], [-7.19, -0.01, 8.09], [-5.39, 1.04, 8.83], [-7.18, -0.0, 10.24], [-5.39, 1.03, 10.98], [-7.18, 2.07, 11.71], [-5.39, 1.04, 13.18], [-7.19, 2.07, 13.91], [-7.19, 0.0, 14.65], [-7.19, 2.07, 16.11], [-7.19, 0.0, 16.85], [-5.39, 1.04, 17.58], [-7.19, 0.0, 19.05], [-5.39, 1.04, 19.78], [-7.19, 2.07, 20.51], [-5.4, 1.09, 21.97], [-7.2, 2.09, 22.73], [-7.1, 0.03, 23.52], [-7.36, 2.21, 24.87], [-7.2, 0.01, 25.64], [-5.45, 1.14, 26.24], [-8.98, 5.19, 7.29], [-8.98, 3.1, 8.09], [-7.18, 4.15, 8.83], [-8.98, 3.11, 10.24], [-7.19, 4.15, 10.98], [-8.98, 5.18, 11.71], [-7.19, 4.15, 13.18], [-8.98, 5.19, 13.91], [-8.98, 3.11, 14.65], [-8.98, 5.19, 16.11], [-8.98, 3.11, 16.85], [-7.19, 4.15, 17.58], [-8.98, 3.11, 19.05], [-7.19, 4.15, 19.78], [-8.98, 5.19, 20.51], [-7.08, 4.16, 22.0], [-8.99, 5.12, 22.72], [-9.01, 3.1, 23.07], [-8.86, 4.92, 24.91], [-8.86, 3.09, 26.07], [-7.02, 4.17, 26.53], [-3.59, 2.07, 7.29], [-3.59, -0.01, 8.09], [-1.79, 1.04, 8.83], [-3.59, -0.0, 10.24], [-1.8, 1.03, 10.98], [-3.59, 2.07, 11.71], [-1.8, 1.04, 13.18], [-3.59, 2.07, 13.91], [-3.59, 0.0, 14.65], [-3.59, 2.07, 16.11], [-3.59, 0.0, 16.85], [-1.8, 1.04, 17.58], [-3.59, 0.0, 19.05], [-1.8, 1.04, 19.78], [-3.59, 2.07, 20.51], [-1.75, 1.02, 22.04], [-3.6, 2.1, 22.72], [-3.63, 0.06, 23.42], [-3.5, 2.05, 24.91], [-3.63, 0.06, 25.56], [-1.72, 1.0, 26.37], [-5.39, 5.19, 7.29], [-5.39, 3.1, 8.09], [-3.59, 4.15, 8.83], [-5.39, 3.11, 10.24], [-3.6, 4.15, 10.98], [-5.39, 5.18, 11.71], [-3.59, 4.15, 13.18], [-5.39, 5.19, 13.91], [-5.39, 3.11, 14.65], [-5.39, 5.19, 16.11], [-5.39, 3.11, 16.85], [-3.59, 4.15, 17.58], [-5.39, 3.11, 19.05], [-3.59, 4.15, 19.78], [-5.39, 5.19, 20.51], [-3.66, 4.14, 21.94], [-5.38, 5.19, 22.72], [-5.35, 3.15, 23.58], [-5.38, 5.45, 24.92], [-5.38, 3.16, 25.65], [-3.58, 4.15, 26.28], [-5.39, -1.04, 7.29], [-7.19, 6.21, 8.09], [-5.39, 7.26, 8.83], [-7.18, 6.22, 10.24], [-5.39, 7.26, 10.98], [-5.39, -1.04, 11.71], [-5.39, 7.26, 13.18], [-5.39, -1.04, 13.91], [-7.19, 6.22, 14.65], [-5.39, -1.04, 16.11], [-7.19, 6.22, 16.85], [-5.39, 7.26, 17.58], [-7.19, 6.22, 19.05], [-5.39, 7.26, 19.78], [-5.39, -1.04, 20.51], [-5.35, 7.24, 22.06], [-5.4, -1.02, 22.74], [-7.28, 6.22, 23.42], [-5.3, -1.11, 24.88], [-7.28, 6.17, 25.54], [-5.84, 7.64, 26.87], [-8.98, -1.04, 7.29], [-1.8, 9.33, 8.09], [-7.18, -2.08, 8.83], [-10.78, 6.22, 10.24], [-7.19, -2.08, 10.98], [-8.98, -1.04, 11.71], [-7.19, -2.07, 13.18], [-8.98, -1.04, 13.91], [0.0, 0.0, 14.65], [-8.98, -1.04, 16.11], [0.0, 0.0, 16.85], [-7.19, -2.07, 17.58], [0.0, 0.0, 19.05], [-7.19, -2.07, 19.78], [-8.98, -1.04, 20.51], [-7.24, -2.05, 21.99], [-8.96, -1.05, 22.71], [-1.79, 9.23, 23.59], [-9.01, -0.98, 24.81], [-1.85, 9.29, 25.66], [-7.29, -2.18, 26.24], [-1.79, 5.19, 7.29], [-1.8, 3.1, 8.09], [-8.98, 1.04, 8.83], [-1.8, 3.11, 10.24], [-8.99, 1.03, 10.98], [-1.8, 5.18, 11.71], [-8.98, 1.04, 13.18], [-1.8, 5.19, 13.91], [-1.8, 3.11, 14.65], [-1.8, 5.19, 16.11], [-1.8, 3.11, 16.85], [-8.98, 1.04, 17.58], [-1.8, 3.11, 19.05], [-8.98, 1.04, 19.78], [-1.8, 5.19, 20.51], [-8.92, 0.92, 21.99], [-1.73, 5.17, 22.67], [-1.86, 3.19, 23.45], [-1.55, 5.2, 24.98], [-1.74, 3.06, 25.6], [-8.81, 0.92, 26.52], [-3.59, 8.3, 7.29], [-3.59, 6.21, 8.09], [-1.79, 7.26, 8.83], [-3.59, 6.22, 10.24], [-1.8, 7.26, 10.98], [-3.59, 8.3, 11.71], [-1.8, 7.26, 13.18], [-3.59, 8.3, 13.91], [-3.59, 6.22, 14.65], [-3.59, 8.3, 16.11], [-3.59, 6.22, 16.85], [-1.8, 7.26, 17.58], [-3.59, 6.22, 19.05], [-1.8, 7.26, 19.78], [-3.59, 8.3, 20.51], [-1.88, 7.33, 21.93], [-3.59, 8.28, 22.73], [-3.43, 6.13, 23.47], [-3.81, 8.15, 24.93], [-3.34, 6.1, 25.54], [-1.84, 7.32, 26.41], [-6.89, -1.33, 56.66], [-6.34, 3.79, 55.86], [-8.18, 0.58, 55.24], [-4.15, 3.4, 53.92], [-5.41, 1.23, 52.83], [-5.47, 5.26, 52.19], [-6.72, 3.08, 51.1], [-8.08, 0.79, 49.65], [-4.51, 2.79, 49.21], [-5.73, 0.69, 48.2], [-5.57, 5.06, 46.96], [-6.8, 2.96, 45.96], [-8.62, -0.22, 45.51], [-4.58, 2.66, 44.06], [-5.85, 0.49, 42.96], [-5.86, 4.57, 42.38], [-7.12, 2.39, 41.27], [-8.48, 0.1, 39.82], [-4.91, 2.1, 39.38], [-6.13, 0.0, 38.36], [-5.97, 4.37, 37.13], [-7.2, 2.27, 36.13], [-3.63, 4.27, 35.68], [-4.98, 1.97, 34.22], [-6.26, -0.16, 33.12], [-6.34, 3.87, 32.52], [-7.5, 1.66, 31.48], [-8.82, -0.76, 30.2], [-5.28, 1.48, 29.6], [-6.62, -0.57, 28.68], [-5.09, 5.93, 56.66], [-2.74, 1.72, 55.86], [-4.59, -1.49, 55.24], [-0.55, 1.32, 53.92], [-1.82, -0.85, 52.83], [-1.88, 3.19, 52.19], [-3.13, 1.01, 51.1], [-4.49, -1.28, 49.65], [-0.92, 0.72, 49.21], [-3.94, 7.95, 48.2], [-1.98, 2.98, 46.96], [-3.21, 0.88, 45.96], [-6.82, 7.04, 45.51], [-0.99, 0.59, 44.06], [-4.05, 7.75, 42.96], [-2.27, 2.49, 42.38], [-3.53, 0.32, 41.27], [-4.89, -1.97, 39.82], [-1.32, 0.03, 39.38], [-4.33, 7.26, 38.36], [-2.38, 2.29, 37.13], [-3.61, 0.19, 36.13], [-9.01, -0.91, 35.68], [-1.39, -0.1, 34.22], [-4.41, 7.03, 33.11], [-2.64, 1.73, 32.5], [-3.9, -0.31, 31.32], [-7.25, 6.64, 29.78], [-1.83, -0.68, 29.43], [-5.02, 6.78, 28.26], [-1.5, 3.85, 56.66], [-9.93, 5.86, 55.86], [-2.79, 5.76, 55.24], [-7.74, 5.47, 53.92], [-9.0, 3.3, 52.83], [-7.27, -2.0, 52.19], [-10.32, 5.15, 51.1], [-2.69, 5.98, 49.65], [-8.11, 4.86, 49.21], [-9.33, 2.76, 48.2], [-7.37, -2.2, 46.96], [-10.39, 5.03, 45.96], [-3.23, 4.96, 45.51], [-8.18, 4.74, 44.06], [-9.44, 2.57, 42.96], [-7.66, -2.69, 42.38], [-1.73, 7.58, 41.27], [-3.09, 5.29, 39.82], [-8.5, 4.18, 39.38], [-9.72, 2.08, 38.36], [-7.77, -2.89, 37.13], [-1.81, 7.45, 36.13], [-7.22, 6.35, 35.68], [-8.57, 4.05, 34.22], [-0.85, 4.99, 33.13], [-9.87, 5.88, 32.54], [-2.3, 6.75, 31.41], [-3.56, 4.46, 30.31], [-9.08, 3.13, 29.12], [-1.48, 4.05, 28.81]], "largest_force_eV_per_A": 0.041}, "run_times": ["structure search with the learned potential PET-MAD and D3 (258 atoms): 1,195 s on 16 vCPUs (AMD EPYC).", "r²SCAN+rVV10 potentials and edges of a bulk crystal in our DFT code, 2 runs (3 to 10 atoms): 3 to 6 s each on 16 vCPUs (AMD EPYC).", "HSE06 band edges of a bulk crystal in our DFT code, 2 runs (3 to 10 atoms): 7 to 19 s each on 16 vCPUs (AMD EPYC, Intel Xeon).", "r²SCAN+rVV10 relaxation of a slab in our DFT code, 3 runs (90 to 258 atoms): 98 to 3,726 s each on 16 vCPUs (AMD EPYC, Intel Xeon).", "r²SCAN+rVV10 single point of a slab in our DFT code, 3 runs (90 to 258 atoms): 49 to 441 s each on 16 vCPUs (AMD EPYC)."]}